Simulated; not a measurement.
{"material": "Fm-3m ScN(100) on Pmc2₁ AlGaN₂(010) [wurtzite (10-10)]", "family": "junctions of semiconductors and insulators", "design": {"substrate": "AlGaN2", "film": "ScN", "fit": 1}, "method": "One abrupt interface between two stoichiometric slabs in vacuum, at 0 K, with the film strained to the substrate. Indices are on the axes of each space group's standard setting. Each crystal was relaxed beforehand in r²SCAN+rVV10 in VASP. The learned potential PET-MAD ranked its faces and endings, and with D3 chose the arrangement, and but for magnetic metals and some other magnets set the film's thinning and inner displacements and each slab's far face, which DFT holds as they are. r²SCAN+rVV10 in our DFT code (PAW, 480 eV, dipole correction) relaxed up to 6 Å on each side of the interface, and the same atoms of each slab alone, for up to three pairs of endings. The values are those of the pair with the highest work of separation less the cost of its two cuts, which is the potential's less what the bare slabs gain in DFT. Band edges are those of the unstrained bulk crystals in HSE06, plus any spin–orbit shift from r²SCAN in VASP, lined up by the atoms' potentials in each slab's middle, and followed to the interface along any field there.", "check_against_measurements": {"summary": "The valence offsets were compared with published measurements on 103 pairs, whatever face was measured, and the conduction offsets on 40, many of them derived from measured gaps. They were 0.91 and 0.93 eV off (root mean square). Half of the valence offsets were within 0.38 eV, but 19 missed by over 1 eV, and the worst by 3.9 eV. Sorted afterwards, those with a face that is said to be made neutral by a partly filled plane, or with a warning of a field, did no better than predicting no change, and those with a gap of over 6 eV were about 1.2 eV off. The work and the dipole are unchecked. About a fifth of the library was added after this comparison: most of its magnets, ordered alloys and semimetals, every crystal of over 24 atoms, and those with Pr, Nd or a noble gas.", "properties": {"valence offset": {"bar": "missed, with a mean error in a change of 0.92 eV, against a bar of 0.35 and 1.76 for predicting no change", "least_change_taken_as_resolved": "0.95 eV"}, "conduction offset": {"bar": "missed, with a mean error in a change of 0.70 eV, against a bar of 0.35 and 1.42 for predicting no change", "least_change_taken_as_resolved": "0.95 eV"}}}, "known_limit": "Our DFT code often warns that a k-mesh, which is shifted off Γ, lacks the crystal's symmetry. For 107 bulk crystals with that warning, the HSE06 gaps were within 0.1 eV of VASP's. Its effect on the slabs is untested.", "warnings": ["Under this face, AlGaN₂'s ordered cell has planes with unlike shares of Ga and Al, where a random alloy's are alike. So its bare levels and the values belong to this ordering and ending, and needn't be the alloy's.", "AlGaN₂ is a small ordered cell, which stands for a crystal whose mixed atoms are usually disordered. Its gap and band edges may differ from a random one's by a few tenths of an eV.", "Nothing tests how far the two crystals would react in time, or whether this interface could be grown. Other faces, endings or oxygen contents can give very different values."], "substrate": {"formula": "AlGaN2", "space_group": "Pmc2_1", "lattice_lengths_A": [3.141, 5.435, 5.088], "face": "(010)", "cells_in_the_ending": 1, "outer_planes_before_relaxing": "GaN, AlN at 0.9 Å, AlN at 2.7 Å", "on_the_relaxed_bare_face": "each element's outermost atom lies at a depth of 0.0 Å for N, 0.2 Å for Ga and 0.8 Å for Al", "hse06_gap_eV": 4.39, "r2scan_rvv10_gap_without_spin_orbit_coupling_eV": 3.55, "spin_orbit_coupling_included": true, "bare_ionisation_energy_eV": 6.84, "bare_electron_affinity_eV": 2.45}, "film": {"formula": "ScN", "space_group": "Fm-3m", "lattice_lengths_A": [4.503, 4.503, 4.503], "face": "(100)", "cells_in_the_ending": 1, "outer_planes_before_relaxing": "ScN, ScN at 2.3 Å", "on_the_relaxed_bare_face": "each element's outermost atom lies at a depth of 0.0 Å for N and 0.0 Å for Sc", "note": "The lattice lengths are the unstrained crystal's, and the bare levels the strained film's.", "hse06_gap_eV": 0.92, "r2scan_rvv10_gap_without_spin_orbit_coupling_eV": 0.32, "spin_orbit_coupling_included": false, "bare_ionisation_energy_eV": 3.9, "bare_electron_affinity_eV": 2.97}, "fit": "5 cells of ScN(100) on 3 of AlGaN₂(010), with [011] along [100], in 47.9 Å² and 196 atoms; the film is strained by −1.4% and −4.1% in the plane and +1.5% along its normal", "values": {"valence_offset_eV": 1.78, "conduction_offset_eV": -1.68, "work_of_separation_J_per_m2": 1.22, "shortest_distance_across_A": 2.13, "interface_dipole_eV": -1.16, "alignment": "straddling (type I), with the lower conduction edge in ScN and the higher valence edge in ScN"}, "standard_errors": {}, "definitions": {"valence_offset_eV": "The film's valence edge less the substrate's.", "conduction_offset_eV": "The film's conduction edge less the substrate's.", "work_of_separation_J_per_m2": "The energy to part the interface into two relaxed slabs, with the film still strained.", "shortest_distance_across_A": "The shortest distance between an atom of the substrate and one of the film.", "interface_dipole_eV": "How far joining raises the film's levels against the substrate's, from where a common vacuum level puts them."}, "search": ["the learned potential PET-MAD, with D3's dispersion, relaxed 32 placings, and has a work of separation of 1.50 J/m² for this one", "AlGaN₂ ends, before relaxing and in one cell of its face, in GaN, AlN at 0.9 Å, AlN at 2.7 Å", "ScN ends, before relaxing and in one cell of its face, in ScN, ScN at 2.3 Å", "AlGaN₂'s indices are on its ordered cell's axes, and its (010) is the (10-10) face of its parent wurtzite"], "other_endings": [], "bonding": "shortest distance across 2.13 Å (N–Ga, the film's atom first); contacts within 1.17 times their covalent radii and 0.7 Å of both atoms' shortest: N–Ga 4.2 per nm² at 2.13–2.16 Å, Sc–N 6.3 per nm² at 2.24–2.48 Å, Sc–Ga 4.2 per nm² at 2.73–2.98 Å", "structure": {"cell_A": [[3.141, 0.0, 0.0], [0.0, 15.263, 0.0], [0.0, 0.0, 56.0]], "symbols": "Ga N Al N N Al N Ga Ga N Al N N Al N Ga Ga N Al N N Al N Ga Ga N Al N N Al N Ga Ga N Al N N Al N Ga Ga N Al N N Al N Ga Ga N Al N N Al N Ga Ga N Al N N Al N Ga Ga N Al N N Al N Ga Ga N Al N N Al N Ga Ga N Al N N Al N Ga Ga N Al N N Al N Ga Sc N Sc N Sc N Sc N Sc N Sc N Sc N Sc N Sc N Sc N Sc N Sc N Sc N Sc N Sc N Sc N Sc N Sc N Sc N Sc N Sc N Sc N Sc N Sc N Sc N Sc N Sc N Sc N Sc N Sc N Sc N Sc N Sc N Sc N Sc N Sc N Sc N Sc N Sc N Sc N Sc N Sc N Sc N Sc N Sc N Sc N Sc N Sc N Sc N Sc N", "substrate_atoms": 96, "positions_from_the_learned_potential_A": [[3.14, 0.17, 6.95], [0.0, 1.96, 6.73], [1.57, 2.53, 7.5], [1.57, 4.42, 7.6], [1.57, 1.89, 9.34], [1.57, 0.01, 9.42], [3.14, 4.5, 10.25], [3.14, 2.53, 10.27], [0.0, 0.0, 12.11], [0.0, 1.96, 12.13], [1.57, 2.54, 13.01], [1.57, 4.43, 13.04], [1.57, 1.89, 14.77], [1.57, 0.0, 14.81], [0.0, 4.51, 15.68], [0.0, 2.55, 15.71], [0.0, 0.0, 17.54], [0.0, 1.96, 17.57], [1.57, 2.54, 18.44], [1.57, 4.43, 18.48], [1.57, 1.89, 20.21], [1.57, 0.0, 20.24], [0.0, 4.51, 21.12], [0.0, 2.55, 21.14], [3.12, 0.03, 22.94], [0.04, 1.98, 23.0], [1.62, 2.59, 23.86], [1.55, 4.47, 23.95], [1.7, 1.86, 25.59], [1.51, 0.02, 25.6], [3.06, 4.36, 26.59], [0.18, 2.48, 26.52], [3.14, 5.26, 6.95], [0.0, 7.05, 6.73], [1.57, 7.62, 7.5], [1.57, 9.51, 7.6], [1.57, 6.98, 9.34], [1.57, 5.1, 9.42], [3.14, 9.59, 10.25], [3.14, 7.62, 10.27], [0.0, 5.09, 12.11], [0.0, 7.05, 12.13], [1.57, 7.63, 13.01], [1.57, 9.52, 13.04], [1.57, 6.98, 14.77], [1.57, 5.09, 14.81], [0.0, 9.6, 15.68], [0.0, 7.63, 15.71], [0.0, 5.09, 17.54], [0.0, 7.05, 17.57], [1.57, 7.63, 18.44], [1.57, 9.52, 18.48], [1.57, 6.98, 20.21], [1.57, 5.09, 20.24], [0.0, 9.6, 21.12], [0.0, 7.63, 21.14], [3.13, 5.09, 22.99], [0.03, 7.06, 23.04], [1.61, 7.61, 23.93], [1.55, 9.52, 23.92], [1.7, 6.97, 25.79], [1.52, 5.02, 25.79], [3.05, 9.68, 26.51], [0.19, 7.8, 26.61], [3.14, 10.35, 6.95], [0.0, 12.14, 6.73], [1.57, 12.71, 7.5], [1.57, 14.6, 7.6], [1.57, 12.07, 9.34], [1.57, 10.19, 9.42], [3.14, 14.67, 10.25], [3.14, 12.71, 10.27], [0.0, 10.18, 12.11], [0.0, 12.14, 12.13], [1.57, 12.72, 13.01], [1.57, 14.61, 13.04], [1.57, 12.06, 14.77], [1.57, 10.18, 14.81], [0.0, 14.68, 15.68], [0.0, 12.72, 15.71], [0.0, 10.18, 17.54], [0.0, 12.14, 17.57], [1.57, 12.72, 18.44], [1.57, 14.61, 18.48], [1.57, 12.06, 20.21], [1.57, 10.18, 20.24], [0.0, 14.68, 21.12], [0.0, 12.72, 21.14], [3.12, 10.13, 22.97], [3.14, 12.1, 22.99], [1.57, 12.73, 23.75], [1.54, 14.6, 23.85], [1.58, 12.11, 25.58], [1.5, 10.21, 25.66], [3.06, 14.75, 26.48], [0.02, 12.92, 26.23], [0.9, 11.19, 49.24], [2.47, 12.72, 49.27], [2.47, 12.72, 47.03], [0.9, 11.19, 47.05], [0.9, 11.19, 44.79], [2.47, 12.72, 44.79], [2.47, 12.72, 42.51], [0.9, 11.19, 42.51], [0.9, 11.19, 40.22], [2.47, 12.72, 40.22], [2.47, 12.72, 37.94], [0.9, 11.19, 37.94], [0.9, 11.19, 35.65], [2.47, 12.72, 35.65], [2.47, 12.72, 33.42], [0.9, 11.19, 33.43], [0.9, 11.15, 31.17], [2.48, 12.71, 31.21], [2.47, 12.72, 29.11], [0.93, 11.21, 28.98], [0.9, 8.14, 49.24], [2.47, 9.67, 49.27], [2.47, 9.67, 47.03], [0.9, 8.14, 47.05], [0.9, 8.14, 44.79], [2.47, 9.67, 44.79], [2.47, 9.67, 42.51], [0.9, 8.14, 42.51], [0.9, 8.14, 40.22], [2.47, 9.67, 40.22], [2.47, 9.67, 37.94], [0.9, 8.14, 37.94], [0.9, 8.14, 35.65], [2.47, 9.67, 35.65], [2.47, 9.66, 33.41], [0.89, 8.14, 33.41], [0.88, 8.16, 31.16], [2.47, 9.65, 31.15], [2.54, 9.74, 28.66], [0.83, 8.07, 28.72], [0.9, 5.09, 49.24], [2.47, 6.61, 49.27], [2.47, 6.61, 47.03], [0.9, 5.09, 47.05], [0.9, 5.09, 44.79], [2.47, 6.61, 44.79], [2.47, 6.61, 42.51], [0.9, 5.09, 42.51], [0.9, 5.09, 40.22], [2.47, 6.61, 40.22], [2.47, 6.61, 37.94], [0.9, 5.09, 37.94], [0.9, 5.09, 35.65], [2.47, 6.61, 35.65], [2.46, 6.62, 33.41], [0.89, 5.09, 33.43], [0.89, 5.06, 31.19], [2.45, 6.64, 31.17], [2.42, 6.57, 29.04], [0.91, 5.12, 29.12], [0.9, 2.03, 49.24], [2.47, 3.56, 49.27], [2.47, 3.56, 47.03], [0.9, 2.03, 47.05], [0.9, 2.04, 44.79], [2.47, 3.56, 44.79], [2.47, 3.56, 42.51], [0.9, 2.04, 42.51], [0.9, 2.04, 40.22], [2.47, 3.56, 40.22], [2.47, 3.56, 37.94], [0.9, 2.04, 37.94], [0.9, 2.04, 35.65], [2.47, 3.56, 35.65], [2.46, 3.55, 33.4], [0.9, 2.04, 33.39], [0.89, 2.03, 31.08], [2.46, 3.53, 31.13], [2.48, 3.7, 28.79], [0.79, 2.05, 28.56], [0.9, 14.24, 49.24], [2.47, 0.51, 49.27], [2.47, 0.51, 47.03], [0.9, 14.25, 47.05], [0.9, 14.25, 44.79], [2.47, 0.51, 44.79], [2.47, 0.51, 42.51], [0.9, 14.25, 42.51], [0.9, 14.25, 40.22], [2.47, 0.51, 40.22], [2.47, 0.51, 37.94], [0.9, 14.25, 37.94], [0.9, 14.25, 35.65], [2.47, 0.51, 35.65], [2.47, 0.52, 33.4], [0.9, 14.26, 33.43], [0.91, 14.29, 31.18], [2.48, 0.54, 31.12], [2.55, 0.38, 28.68], [0.95, 14.21, 29.07]], "relaxed_positions_A": [[3.14, 0.17, 6.95], [0.0, 1.96, 6.73], [1.57, 2.53, 7.5], [1.57, 4.42, 7.6], [1.57, 1.89, 9.34], [1.57, 0.01, 9.42], [3.14, 4.5, 10.25], [3.14, 2.53, 10.27], [0.0, 0.0, 12.11], [0.0, 1.96, 12.13], [1.57, 2.54, 13.01], [1.57, 4.43, 13.04], [1.57, 1.89, 14.77], [1.57, 0.0, 14.81], [0.0, 4.51, 15.68], [0.0, 2.55, 15.71], [0.0, 0.0, 17.54], [0.0, 1.96, 17.57], [1.57, 2.54, 18.44], [1.57, 4.43, 18.48], [1.57, 1.89, 20.21], [1.57, 0.0, 20.24], [0.0, 4.51, 21.12], [0.0, 2.55, 21.14], [3.12, 0.03, 22.95], [0.04, 1.98, 23.0], [1.62, 2.58, 23.87], [1.56, 4.46, 23.94], [1.72, 1.84, 25.59], [1.52, -0.0, 25.62], [3.07, 4.35, 26.58], [0.2, 2.47, 26.54], [3.14, 5.26, 6.95], [0.0, 7.05, 6.73], [1.57, 7.62, 7.5], [1.57, 9.51, 7.6], [1.57, 6.98, 9.34], [1.57, 5.1, 9.42], [3.14, 9.59, 10.25], [3.14, 7.62, 10.27], [0.0, 5.09, 12.11], [0.0, 7.05, 12.13], [1.57, 7.63, 13.01], [1.57, 9.52, 13.04], [1.57, 6.98, 14.77], [1.57, 5.09, 14.81], [0.0, 9.6, 15.68], [0.0, 7.63, 15.71], [0.0, 5.09, 17.54], [0.0, 7.05, 17.57], [1.57, 7.63, 18.44], [1.57, 9.52, 18.48], [1.57, 6.98, 20.21], [1.57, 5.09, 20.24], [0.0, 9.6, 21.12], [0.0, 7.63, 21.14], [3.14, 5.09, 23.0], [0.04, 7.05, 23.04], [1.62, 7.6, 23.94], [1.55, 9.51, 23.91], [1.72, 6.96, 25.79], [1.52, 5.01, 25.81], [3.06, 9.68, 26.5], [0.21, 7.8, 26.64], [3.14, 10.35, 6.95], [0.0, 12.14, 6.73], [1.57, 12.71, 7.5], [1.57, 14.6, 7.6], [1.57, 12.07, 9.34], [1.57, 10.19, 9.42], [3.14, 14.67, 10.25], [3.14, 12.71, 10.27], [0.0, 10.18, 12.11], [0.0, 12.14, 12.13], [1.57, 12.72, 13.01], [1.57, 14.61, 13.04], [1.57, 12.06, 14.77], [1.57, 10.18, 14.81], [0.0, 14.68, 15.68], [0.0, 12.72, 15.71], [0.0, 10.18, 17.54], [0.0, 12.14, 17.57], [1.57, 12.72, 18.44], [1.57, 14.61, 18.48], [1.57, 12.06, 20.21], [1.57, 10.18, 20.24], [0.0, 14.68, 21.12], [0.0, 12.72, 21.14], [3.12, 10.13, 22.98], [3.14, 12.11, 22.98], [1.57, 12.73, 23.77], [1.55, 14.6, 23.85], [1.59, 12.1, 25.58], [1.5, 10.2, 25.67], [3.06, 14.72, 26.48], [0.04, 12.89, 26.28], [0.86, 11.19, 49.34], [2.43, 12.72, 49.37], [2.43, 12.72, 47.13], [0.85, 11.19, 47.15], [0.86, 11.19, 44.89], [2.43, 12.72, 44.89], [2.43, 12.72, 42.61], [0.86, 11.19, 42.61], [0.86, 11.19, 40.32], [2.43, 12.72, 40.32], [2.43, 12.72, 38.04], [0.86, 11.19, 38.04], [0.86, 11.19, 35.75], [2.43, 12.72, 35.75], [2.43, 12.72, 33.48], [0.86, 11.19, 33.49], [0.86, 11.15, 31.22], [2.43, 12.71, 31.26], [2.42, 12.73, 29.15], [0.87, 11.23, 28.98], [0.86, 8.14, 49.34], [2.43, 9.67, 49.37], [2.43, 9.67, 47.13], [0.85, 8.14, 47.15], [0.86, 8.14, 44.89], [2.43, 9.67, 44.89], [2.43, 9.67, 42.61], [0.86, 8.14, 42.61], [0.86, 8.14, 40.32], [2.43, 9.67, 40.32], [2.43, 9.67, 38.04], [0.86, 8.14, 38.04], [0.86, 8.14, 35.75], [2.43, 9.67, 35.75], [2.42, 9.67, 33.49], [0.85, 8.14, 33.47], [0.84, 8.16, 31.21], [2.42, 9.65, 31.18], [2.5, 9.74, 28.67], [0.78, 8.06, 28.71], [0.86, 5.09, 49.34], [2.43, 6.61, 49.37], [2.43, 6.61, 47.13], [0.85, 5.09, 47.15], [0.86, 5.09, 44.89], [2.43, 6.61, 44.89], [2.43, 6.61, 42.61], [0.86, 5.09, 42.61], [0.86, 5.09, 40.32], [2.43, 6.61, 40.32], [2.43, 6.61, 38.04], [0.86, 5.09, 38.04], [0.86, 5.09, 35.75], [2.43, 6.61, 35.75], [2.42, 6.61, 33.48], [0.85, 5.09, 33.5], [0.84, 5.06, 31.24], [2.41, 6.64, 31.22], [2.38, 6.57, 29.07], [0.86, 5.12, 29.14], [0.86, 2.03, 49.34], [2.43, 3.56, 49.37], [2.43, 3.56, 47.13], [0.85, 2.03, 47.15], [0.86, 2.04, 44.89], [2.43, 3.56, 44.89], [2.43, 3.56, 42.61], [0.86, 2.04, 42.61], [0.86, 2.04, 40.32], [2.43, 3.56, 40.32], [2.43, 3.56, 38.04], [0.86, 2.04, 38.04], [0.86, 2.04, 35.75], [2.43, 3.56, 35.75], [2.42, 3.55, 33.47], [0.85, 2.04, 33.46], [0.84, 2.03, 31.14], [2.42, 3.53, 31.18], [2.44, 3.69, 28.81], [0.75, 2.04, 28.56], [0.86, 14.24, 49.34], [2.43, 0.51, 49.37], [2.43, 0.51, 47.13], [0.85, 14.24, 47.15], [0.86, 14.25, 44.89], [2.43, 0.51, 44.89], [2.43, 0.51, 42.61], [0.86, 14.25, 42.61], [0.86, 14.25, 40.32], [2.43, 0.51, 40.32], [2.43, 0.51, 38.04], [0.86, 14.25, 38.04], [0.86, 14.25, 35.75], [2.43, 0.51, 35.75], [2.43, 0.52, 33.47], [0.86, 14.25, 33.5], [0.87, 14.29, 31.23], [2.43, 0.54, 31.17], [2.5, 0.39, 28.72], [0.9, 14.21, 29.11]], "largest_force_eV_per_A": 0.02}, "notes_on_the_results": {"warnings": ["In the slab of ScN, the elements' potentials have shifted from the bulk's by amounts that differ by 0.27 eV, and their mean places its edges."]}, "run_times": ["structure search with the learned potential PET-MAD and D3 (196 atoms): 269 s on 16 vCPUs (AMD EPYC).", "r²SCAN+rVV10 potentials and edges of a bulk crystal in our DFT code, 2 runs (2 to 8 atoms): 3 to 5 s each on 16 vCPUs (AMD EPYC).", "HSE06 band edges of a bulk crystal in our DFT code, 2 runs (2 to 8 atoms): 4 to 7 s each on 16 vCPUs (AMD EPYC).", "r²SCAN+rVV10 relaxation of a slab in our DFT code, 3 runs (96 to 196 atoms): 105 to 1,118 s each on 16 vCPUs (AMD EPYC).", "r²SCAN+rVV10 single point of a slab in our DFT code, 3 runs (96 to 196 atoms): 55 to 220 s each on 16 vCPUs (AMD EPYC)."]}